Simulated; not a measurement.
{"material": "P-3m1 La₂O₃(0001) on P2/c MgWO₄(010)", "family": "junctions of semiconductors and insulators", "design": {"substrate": "MgWO4", "film": "La2O3", "fit": 1}, "method": "One abrupt interface between two stoichiometric slabs in vacuum, at 0 K, with the film strained to the substrate. Indices are on the axes of each space group's standard setting. Each crystal was relaxed beforehand in r²SCAN+rVV10 in VASP. The learned potential PET-MAD ranked its faces and endings, and with D3 chose the arrangement, and but for magnetic metals and some other magnets set the film's thinning and inner displacements and each slab's far face, which DFT holds as they are. r²SCAN+rVV10 in our DFT code (PAW, 480 eV, dipole correction) relaxed up to 6 Å on each side of the interface, and the same atoms of each slab alone, for up to three pairs of endings. The values are those of the pair with the highest work of separation less the cost of its two cuts, which is the potential's less what the bare slabs gain in DFT. Band edges are those of the unstrained bulk crystals in HSE06, plus any spin–orbit shift from r²SCAN in VASP, lined up by the atoms' potentials in each slab's middle, and followed to the interface along any field there.", "check_against_measurements": {"summary": "The valence offsets were compared with published measurements on 103 pairs, whatever face was measured, and the conduction offsets on 40, many of them derived from measured gaps. They were 0.91 and 0.93 eV off (root mean square). Half of the valence offsets were within 0.38 eV, but 19 missed by over 1 eV, and the worst by 3.9 eV. Sorted afterwards, those with a face that is said to be made neutral by a partly filled plane, or with a warning of a field, did no better than predicting no change, and those with a gap of over 6 eV were about 1.2 eV off. The work and the dipole are unchecked. About a fifth of the library was added after this comparison: most of its magnets, ordered alloys and semimetals, every crystal of over 24 atoms, and those with Pr, Nd or a noble gas.", "properties": {"valence offset": {"bar": "missed, with a mean error in a change of 0.92 eV, against a bar of 0.35 and 1.76 for predicting no change", "least_change_taken_as_resolved": "0.95 eV"}, "conduction offset": {"bar": "missed, with a mean error in a change of 0.70 eV, against a bar of 0.35 and 1.42 for predicting no change", "least_change_taken_as_resolved": "0.95 eV"}}}, "warnings": ["Nothing tests how far the two crystals would react in time, or whether this interface could be grown. Other faces, endings or oxygen contents can give very different values."], "caution": "Some of these results are doubtful; see the notes after them.", "substrate": {"formula": "MgWO4", "space_group": "P2/c", "lattice_lengths_A": [4.658, 5.651, 4.908], "face": "(010)", "cells_in_the_ending": 1, "outer_planes_before_relaxing": "MgO₂, W at 1.1 Å, O₂ at 1.5 Å, O₂ at 2.7 Å", "on_the_relaxed_bare_face": "each element's outermost atom lies at a depth of 0.0 Å for O, 0.5 Å for Mg and 1.1 Å for W", "hse06_gap_eV": 4.81, "r2scan_rvv10_gap_without_spin_orbit_coupling_eV": 3.78, "spin_orbit_coupling_included": true, "bare_ionisation_energy_eV": 7.97, "bare_electron_affinity_eV": 3.15}, "film": {"formula": "La2O3", "space_group": "P-3m1", "lattice_lengths_A": [3.924, 3.924, 6.077], "face": "(0001)", "cells_in_the_ending": 1, "outer_planes_before_relaxing": "O, La at 0.7 Å, O at 2.1 Å", "on_the_relaxed_bare_face": "each element's outermost atom lies at a depth of 0.0 Å for O and 0.6 Å for La", "note": "The lattice lengths are the unstrained crystal's, and the bare levels the strained film's.", "hse06_gap_eV": 5.27, "r2scan_rvv10_gap_without_spin_orbit_coupling_eV": 4.18, "spin_orbit_coupling_included": true, "bare_ionisation_energy_eV": 6.17, "bare_electron_affinity_eV": 0.9}, "fit": "5 cells of La₂O₃(0001) on 3 of MgWO₄(010), with [1-100] along [10-1], in 68.6 Å² and 219 atoms; the film is strained by +4.5% and −1.6% in the plane and −1.8% along its normal", "values": {"valence_offset_eV": 1.73, "conduction_offset_eV": 2.19, "work_of_separation_J_per_m2": 1.0, "shortest_distance_across_A": 1.9, "interface_dipole_eV": -0.07, "alignment": "staggered (type II), with the lower conduction edge in MgWO₄ and the higher valence edge in La₂O₃"}, "standard_errors": {}, "definitions": {"valence_offset_eV": "The film's valence edge less the substrate's.", "conduction_offset_eV": "The film's conduction edge less the substrate's.", "work_of_separation_J_per_m2": "The energy to part the interface into two relaxed slabs, with the film still strained.", "shortest_distance_across_A": "The shortest distance between an atom of the substrate and one of the film.", "interface_dipole_eV": "How far joining raises the film's levels against the substrate's, from where a common vacuum level puts them."}, "search": ["the learned potential PET-MAD, with D3's dispersion, relaxed 32 placings, and has a work of separation of 1.21 J/m² for this one", "MgWO₄ ends, before relaxing and in one cell of its face, in MgO₂, W at 1.1 Å, O₂ at 1.5 Å, O₂ at 2.7 Å", "La₂O₃ ends, before relaxing and in one cell of its face, in O, La at 0.7 Å, O at 2.1 Å"], "other_endings": [], "bonding": "shortest distance across 1.90 Å (O–Mg, the film's atom first); contacts within 1.17 times their covalent radii and 0.7 Å of both atoms' shortest: O–Mg 4.4 per nm² at 1.90–2.01 Å, La–O 8.7 per nm² at 2.69–3.04 Å", "structure": {"cell_A": [[4.696, 4.908, 0.0], [-9.278, 4.908, 0.0], [0.0, 0.0, 53.76]], "symbols": "O O Mg W O O O O W Mg O O O O Mg W O O O O W Mg O O O O Mg W O O O O W Mg O O O O Mg W O O O O W Mg O O O O Mg W O O O O W Mg O O O O Mg W O O O O W Mg O O O O Mg W O O O O W Mg O O O O Mg W O O O O W Mg O O O O Mg W O O O O W Mg O O O O Mg W O O O O W Mg O O O O Mg W O O O O W Mg O O O O Mg W O O O O W Mg O O O La O La O O La O La O O La O La O O La O La O O La O La O O La O La O O La O La O O La O La O O La O La O O La O La O O La O La O O La O La O O La O La O O La O La O O La O La O", "substrate_atoms": 144, "positions_from_the_learned_potential_A": [[-8.08, 4.58, 7.2], [-1.15, 7.7, 7.2], [-4.62, 6.14, 7.75], [-6.97, 3.69, 8.26], [-3.31, 7.1, 8.78], [-1.27, 5.18, 8.78], [-1.25, 7.65, 9.97], [-7.98, 4.63, 9.96], [-2.28, 6.14, 10.43], [-4.63, 3.68, 11.23], [-1.09, 5.38, 11.54], [-3.47, 6.89, 11.53], [-8.16, 4.43, 12.9], [-1.07, 7.84, 12.9], [-4.61, 6.13, 13.17], [-6.96, 3.68, 14.0], [-3.29, 7.04, 14.43], [-1.28, 5.23, 14.43], [-1.26, 7.68, 15.64], [-7.97, 4.59, 15.64], [-2.28, 6.13, 16.07], [-4.63, 3.68, 16.9], [-1.09, 5.39, 17.18], [-3.48, 6.88, 17.18], [-8.16, 4.43, 18.55], [-1.07, 7.84, 18.55], [-4.61, 6.13, 18.82], [-6.96, 3.68, 19.66], [-3.29, 7.04, 20.08], [-1.28, 5.23, 20.08], [-1.26, 7.68, 21.29], [-7.97, 4.59, 21.29], [-2.28, 6.13, 21.72], [-4.63, 3.68, 22.55], [-1.09, 5.39, 22.83], [-3.48, 6.88, 22.83], [-8.13, 4.44, 24.17], [-1.04, 7.85, 24.25], [-4.61, 6.13, 24.43], [-2.29, 8.59, 25.3], [-3.26, 7.04, 25.7], [-1.26, 5.19, 25.78], [-1.23, 7.67, 27.07], [-7.96, 4.56, 26.88], [-2.24, 6.12, 27.37], [-4.5, 3.75, 28.19], [-1.25, 5.3, 28.59], [-3.51, 6.8, 28.44], [1.24, 4.58, 7.2], [-5.81, 7.7, 7.2], [0.0, 1.23, 7.75], [2.35, 3.69, 8.26], [1.31, 2.19, 8.78], [-5.93, 5.18, 8.78], [-5.91, 7.65, 9.97], [1.34, 4.63, 9.96], [-6.94, 6.14, 10.43], [-4.59, 8.59, 11.23], [-5.75, 5.38, 11.54], [1.15, 1.98, 11.53], [1.16, 4.43, 12.9], [-5.72, 7.84, 12.9], [0.01, 1.23, 13.17], [2.36, 3.68, 14.0], [1.33, 2.14, 14.43], [-5.93, 5.23, 14.43], [-5.91, 7.68, 15.64], [1.35, 4.59, 15.64], [-6.94, 6.13, 16.07], [-4.59, 8.59, 16.9], [-5.74, 5.39, 17.18], [1.14, 1.97, 17.18], [1.16, 4.43, 18.55], [-5.72, 7.84, 18.55], [0.01, 1.23, 18.82], [2.36, 3.68, 19.66], [1.33, 2.14, 20.08], [-5.93, 5.23, 20.08], [-5.91, 7.68, 21.29], [1.35, 4.59, 21.29], [-6.94, 6.13, 21.72], [-4.59, 8.59, 22.55], [-5.74, 5.39, 22.83], [1.14, 1.97, 22.83], [1.2, 4.44, 24.21], [-5.7, 7.85, 24.25], [0.0, 1.23, 24.46], [2.36, 3.7, 25.32], [1.36, 2.16, 25.72], [-5.91, 5.22, 25.75], [-5.88, 7.67, 27.07], [1.34, 4.57, 26.97], [-6.88, 6.11, 27.35], [-4.47, 8.67, 28.22], [-5.91, 5.25, 28.58], [1.11, 1.83, 28.38], [-3.42, 4.58, 7.2], [-1.19, 2.8, 7.2], [0.04, 6.14, 7.75], [-2.31, 3.69, 8.26], [-3.35, 2.19, 8.78], [3.39, 5.18, 8.78], [-1.29, 2.74, 9.97], [-3.32, 4.63, 9.96], [-2.32, 1.23, 10.43], [0.03, 3.68, 11.23], [3.56, 5.38, 11.54], [-3.51, 1.98, 11.53], [-3.5, 4.43, 12.9], [-1.1, 2.94, 12.9], [0.05, 6.13, 13.17], [-2.3, 3.68, 14.0], [-3.33, 2.14, 14.43], [3.38, 5.23, 14.43], [-1.29, 2.77, 15.64], [-3.31, 4.59, 15.64], [2.38, 6.13, 16.07], [0.03, 3.68, 16.9], [3.57, 5.39, 17.18], [-3.52, 1.97, 17.18], [-3.5, 4.43, 18.55], [-1.1, 2.94, 18.55], [0.05, 6.13, 18.82], [-2.3, 3.68, 19.66], [-3.33, 2.14, 20.08], [3.38, 5.23, 20.08], [-1.29, 2.77, 21.29], [-3.31, 4.59, 21.29], [2.38, 6.13, 21.72], [0.03, 3.68, 22.55], [3.57, 5.39, 22.83], [-3.52, 1.97, 22.83], [-3.48, 4.42, 24.18], [-1.1, 2.94, 24.25], [0.03, 6.12, 24.45], [-2.35, 3.65, 25.31], [-3.34, 2.12, 25.75], [3.4, 5.21, 25.81], [-1.33, 2.7, 27.01], [-3.31, 4.57, 26.9], [2.36, 6.09, 27.46], [0.02, 3.61, 28.07], [3.39, 5.26, 28.7], [-3.52, 1.95, 28.52], [-5.88, 3.44, 46.56], [-3.38, 9.1, 45.98], [-2.71, 6.56, 44.44], [-5.83, 3.24, 42.99], [-3.31, 8.86, 42.34], [-5.82, 3.22, 40.57], [-3.31, 8.84, 39.94], [-2.7, 6.5, 38.48], [-5.81, 3.18, 37.02], [-3.3, 8.81, 36.38], [-5.81, 3.1, 34.6], [-3.35, 8.79, 33.92], [-3.14, 6.36, 32.16], [-1.54, 7.97, 30.8], [-3.83, 8.76, 30.1], [0.63, 1.48, 46.56], [-1.57, 2.23, 45.98], [3.8, 4.6, 44.44], [0.68, 1.27, 42.99], [-1.5, 1.99, 42.34], [0.68, 1.25, 40.57], [-1.5, 1.97, 39.94], [3.81, 4.53, 38.48], [0.69, 1.22, 37.02], [-1.49, 1.94, 36.38], [0.88, 1.2, 34.63], [-1.3, 1.87, 33.92], [3.96, 4.65, 32.75], [0.4, 1.24, 30.85], [0.0, 3.49, 29.98], [-4.92, 7.37, 46.56], [2.17, 3.21, 45.98], [-6.44, 5.58, 44.44], [-4.87, 7.16, 42.99], [2.23, 2.97, 42.34], [-4.86, 7.14, 40.57], [2.23, 2.96, 39.94], [-6.43, 5.52, 38.48], [-4.85, 7.11, 37.02], [2.24, 2.92, 36.38], [-4.86, 7.06, 34.62], [2.27, 3.04, 33.9], [-6.24, 4.76, 32.25], [-4.93, 6.53, 30.72], [2.33, 2.52, 31.32], [-2.14, 4.42, 46.56], [-4.34, 5.17, 45.98], [-3.67, 2.64, 44.44], [-2.09, 4.22, 42.99], [-4.27, 4.93, 42.34], [-2.09, 4.2, 40.57], [-4.27, 4.92, 39.94], [-3.66, 2.57, 38.48], [-2.08, 4.16, 37.02], [-4.27, 4.88, 36.38], [-2.23, 4.12, 34.5], [-4.39, 4.89, 33.98], [-1.93, 1.96, 31.52], [-1.96, 4.17, 30.95], [-4.18, 4.17, 30.14], [1.59, 5.41, 46.56], [-0.6, 6.15, 45.98], [0.06, 3.62, 44.44], [1.64, 5.2, 42.99], [-0.54, 5.91, 42.34], [1.65, 5.18, 40.57], [-0.54, 5.9, 39.94], [0.08, 3.55, 38.48], [1.65, 5.15, 37.02], [-0.53, 5.86, 36.38], [1.66, 5.25, 34.61], [-0.55, 5.71, 33.95], [0.16, 3.6, 32.84], [1.59, 4.84, 31.05], [-0.34, 6.09, 31.56]], "relaxed_positions_A": [[-8.08, 4.58, 7.2], [-1.15, 7.7, 7.2], [-4.62, 6.14, 7.75], [-6.97, 3.69, 8.26], [-3.31, 7.1, 8.78], [-1.27, 5.18, 8.78], [-1.25, 7.65, 9.97], [-7.98, 4.63, 9.96], [-2.28, 6.14, 10.43], [-4.63, 3.68, 11.23], [-1.09, 5.38, 11.54], [-3.47, 6.89, 11.53], [-8.16, 4.43, 12.9], [-1.07, 7.84, 12.9], [-4.61, 6.13, 13.17], [-6.96, 3.68, 14.0], [-3.29, 7.04, 14.43], [-1.28, 5.23, 14.43], [-1.26, 7.68, 15.64], [-7.97, 4.59, 15.64], [-2.28, 6.13, 16.07], [-4.63, 3.68, 16.9], [-1.09, 5.39, 17.18], [-3.48, 6.88, 17.18], [-8.16, 4.43, 18.55], [-1.07, 7.84, 18.55], [-4.61, 6.13, 18.82], [-6.96, 3.68, 19.66], [-3.29, 7.04, 20.08], [-1.28, 5.23, 20.08], [-1.26, 7.68, 21.29], [-7.97, 4.59, 21.29], [-2.28, 6.13, 21.72], [-4.63, 3.68, 22.55], [-1.09, 5.39, 22.83], [-3.48, 6.88, 22.83], [-8.13, 4.44, 24.17], [-1.05, 7.85, 24.24], [-4.61, 6.13, 24.48], [-2.29, 8.59, 25.31], [-3.27, 7.05, 25.71], [-1.26, 5.2, 25.78], [-1.24, 7.68, 27.06], [-7.97, 4.57, 26.89], [-2.26, 6.13, 27.38], [-4.5, 3.77, 28.23], [-1.25, 5.32, 28.59], [-3.53, 6.8, 28.44], [1.24, 4.58, 7.2], [-5.81, 7.7, 7.2], [0.0, 1.23, 7.75], [2.35, 3.69, 8.26], [1.31, 2.19, 8.78], [-5.93, 5.18, 8.78], [-5.91, 7.65, 9.97], [1.34, 4.63, 9.96], [-6.94, 6.14, 10.43], [-4.59, 8.59, 11.23], [-5.75, 5.38, 11.54], [1.15, 1.98, 11.53], [1.16, 4.43, 12.9], [-5.72, 7.84, 12.9], [0.01, 1.23, 13.17], [2.36, 3.68, 14.0], [1.33, 2.14, 14.43], [-5.93, 5.23, 14.43], [-5.91, 7.68, 15.64], [1.35, 4.59, 15.64], [-6.94, 6.13, 16.07], [-4.59, 8.59, 16.9], [-5.74, 5.39, 17.18], [1.14, 1.97, 17.18], [1.16, 4.43, 18.55], [-5.72, 7.84, 18.55], [0.01, 1.23, 18.82], [2.36, 3.68, 19.66], [1.33, 2.14, 20.08], [-5.93, 5.23, 20.08], [-5.91, 7.68, 21.29], [1.35, 4.59, 21.29], [-6.94, 6.13, 21.72], [-4.59, 8.59, 22.55], [-5.74, 5.39, 22.83], [1.14, 1.97, 22.83], [1.2, 4.44, 24.2], [-5.7, 7.85, 24.24], [0.0, 1.23, 24.5], [2.36, 3.69, 25.33], [1.35, 2.16, 25.72], [-5.91, 5.23, 25.75], [-5.89, 7.67, 27.06], [1.33, 4.57, 26.96], [-6.9, 6.12, 27.36], [-4.47, 8.68, 28.24], [-5.92, 5.27, 28.58], [1.1, 1.85, 28.4], [-3.42, 4.58, 7.2], [-1.19, 2.8, 7.2], [0.04, 6.14, 7.75], [-2.31, 3.69, 8.26], [-3.35, 2.19, 8.78], [3.39, 5.18, 8.78], [-1.29, 2.74, 9.97], [-3.32, 4.63, 9.96], [-2.32, 1.23, 10.43], [0.03, 3.68, 11.23], [3.56, 5.38, 11.54], [-3.51, 1.98, 11.53], [-3.5, 4.43, 12.9], [-1.1, 2.94, 12.9], [0.05, 6.13, 13.17], [-2.3, 3.68, 14.0], [-3.33, 2.14, 14.43], [3.38, 5.23, 14.43], [-1.29, 2.77, 15.64], [-3.31, 4.59, 15.64], [2.38, 6.13, 16.07], [0.03, 3.68, 16.9], [3.57, 5.39, 17.18], [-3.52, 1.97, 17.18], [-3.5, 4.43, 18.55], [-1.1, 2.94, 18.55], [0.05, 6.13, 18.82], [-2.3, 3.68, 19.66], [-3.33, 2.14, 20.08], [3.38, 5.23, 20.08], [-1.29, 2.77, 21.29], [-3.31, 4.59, 21.29], [2.38, 6.13, 21.72], [0.03, 3.68, 22.55], [3.57, 5.39, 22.83], [-3.52, 1.97, 22.83], [-3.48, 4.42, 24.18], [-1.1, 2.94, 24.24], [0.03, 6.13, 24.49], [-2.34, 3.66, 25.32], [-3.34, 2.13, 25.74], [3.4, 5.21, 25.8], [-1.32, 2.71, 27.0], [-3.31, 4.57, 26.9], [2.36, 6.1, 27.46], [0.01, 3.62, 28.1], [3.39, 5.27, 28.69], [-3.52, 1.96, 28.51], [-5.9, 3.43, 46.62], [-3.4, 9.09, 46.04], [-2.73, 6.55, 44.5], [-5.85, 3.22, 43.05], [-3.33, 8.84, 42.4], [-5.84, 3.2, 40.63], [-3.33, 8.83, 40.0], [-2.72, 6.48, 38.54], [-5.83, 3.17, 37.08], [-3.32, 8.79, 36.45], [-5.82, 3.08, 34.62], [-3.37, 8.78, 33.98], [-3.13, 6.36, 32.22], [-1.54, 7.97, 30.87], [-3.83, 8.76, 30.13], [0.61, 1.47, 46.62], [-1.58, 2.21, 46.04], [3.78, 4.59, 44.5], [0.66, 1.26, 43.05], [-1.52, 1.97, 42.4], [0.67, 1.24, 40.63], [-1.52, 1.96, 40.0], [3.79, 4.52, 38.54], [0.67, 1.21, 37.08], [-1.51, 1.92, 36.45], [0.85, 1.19, 34.66], [-1.33, 1.85, 33.99], [3.92, 4.62, 32.79], [0.39, 1.26, 30.93], [-0.02, 3.5, 30.0], [-4.94, 7.36, 46.62], [2.15, 3.2, 46.04], [-6.46, 5.57, 44.5], [-4.88, 7.15, 43.05], [2.21, 2.95, 42.4], [-4.88, 7.13, 40.63], [2.21, 2.94, 40.0], [-6.45, 5.5, 38.54], [-4.87, 7.1, 37.08], [2.22, 2.9, 36.45], [-4.88, 7.05, 34.66], [2.25, 3.02, 33.97], [-6.28, 4.81, 32.28], [-4.93, 6.55, 30.78], [2.33, 2.53, 31.31], [-2.16, 4.41, 46.62], [-4.36, 5.16, 46.04], [-3.69, 2.63, 44.5], [-2.11, 4.21, 43.05], [-4.29, 4.92, 42.4], [-2.11, 4.19, 40.63], [-4.29, 4.91, 40.0], [-3.68, 2.56, 38.54], [-2.1, 4.15, 37.08], [-4.28, 4.87, 36.45], [-2.25, 4.11, 34.5], [-4.4, 4.89, 34.05], [-1.92, 1.95, 31.55], [-1.95, 4.17, 31.04], [-4.19, 4.18, 30.17], [1.57, 5.39, 46.62], [-0.62, 6.14, 46.04], [0.05, 3.61, 44.5], [1.62, 5.19, 43.05], [-0.56, 5.9, 42.4], [1.63, 5.17, 40.63], [-0.56, 5.89, 40.0], [0.06, 3.54, 38.54], [1.64, 5.13, 37.08], [-0.55, 5.85, 36.45], [1.63, 5.23, 34.64], [-0.58, 5.7, 34.01], [0.14, 3.56, 32.85], [1.59, 4.84, 31.11], [-0.35, 6.1, 31.6]], "largest_force_eV_per_A": 0.04}, "notes_on_the_results": {"warnings": ["The joined cell has rearranged, moving an atom of O in La₂O₃ by 2.2 Å, and another search could end elsewhere."]}, "run_times": ["structure search with the learned potential PET-MAD and D3 (219 atoms): 844 s on 16 vCPUs (AMD EPYC).", "r²SCAN+rVV10 potentials and edges of a bulk crystal in our DFT code, 2 runs (5 to 12 atoms): 5 to 6 s each on 16 vCPUs (AMD EPYC).", "HSE06 band edges of a bulk crystal in our DFT code, 2 runs (5 to 12 atoms): 7 to 13 s each on 16 vCPUs (AMD EPYC).", "r²SCAN+rVV10 relaxation of a slab in our DFT code, 3 runs (75 to 219 atoms): 120 to 1,769 s each on 16 vCPUs (AMD EPYC, Intel Xeon).", "r²SCAN+rVV10 single point of a slab in our DFT code, 3 runs (75 to 219 atoms): 64 to 379 s each on 16 vCPUs (AMD EPYC, Intel Xeon)."]}